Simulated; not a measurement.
{"material": "P6₃/mmc Nb₄AlC₃(0001) on C2/c BiO₂(100)", "family": "metals on semiconductors and insulators", "design": {"substrate": "BiO2", "film": "Nb4AlC3", "fit": 1}, "method": "Our DFT code. r²SCAN+rVV10 with PAW at 480 eV and a dipole correction, on two stoichiometric slabs that meet at one interface, in vacuum. A metal's slab is about 12 Å thick, and another's about 18 to 22 Å, or less in the densest crystals. The learned potential PET-MAD, with D3, thins the strained film, relaxes each slab's far face, and searches the placings of a few stored endings. It moves a magnetic metal, and some other magnets, only as a whole, and those thin as a usual metal does. For up to three pairs of endings, DFT then relaxes up to 6 Å on each side of the interface, with the rest of the film rigid, and the same atoms of each slab alone. The values are those of the pair with the highest work of separation less the cost of its two cuts, which is the potential's less what the bare slabs gain in DFT. Band edges are the unstrained bulk crystals' in HSE06, plus spin–orbit shifts from r²SCAN in VASP where an element is as heavy as Cu (in a magnet, only with Se, Br, Te or I). They are lined up by the atoms' potentials in each slab's middle, and followed to the interface along any field there. Where a metal's carriers enter r²SCAN's own bands, they are read just behind the relaxed atoms. The crystals were relaxed once beforehand in VASP's r²SCAN+rVV10, and PET-MAD ranked their faces.", "check_against_measurements": {"summary": "The barriers were compared with published measurements on 249 pairs, whatever face was measured and with a pair's two barriers related by its measured gap, and were 0.45 eV off for electrons and 0.53 for holes (root mean square), with the largest misses on wide gaps. Their differences between two substrates under one metal beat predicting none, though for electrons only narrowly without the gaps of over 5 eV, but those between two metals on one substrate didn't: they were 0.44 eV off against 0.38, though 70% of those measured at 0.2 eV or more had the right sign. The works were compared with those of 62 pairs, mostly from liquid drops on ceramics or glass and then raised by 28% (the median by which the solid metals' calculated surface energies exceed their liquids' measured surface tensions), and were 0.76 J/m² too high on average, most of all on nitrides, SiC and diamond, and their differences were worse than predicting none (1.04 against 0.54 J/m²). The dipole is unchecked. Where two metals' barriers were calculated to differ by 0.65 eV or more, the measured difference was typically a third of that, so a ranking of metals is the calculation's, and may not hold in real contacts. The 25 electron barriers that were calculated at 0.6 eV or less, with 1.5 eV or more for holes, were 0.5 eV too low on average. About a fifth of the library was added after this comparison: most of its magnets, ordered alloys and semimetals, every crystal of over 24 atoms, and those with Pr, Nd or a noble gas. Eleven electron barriers with those metals, seven of them Cr's, were then 0.77 eV off, or 0.43 without Cr on BN, which was 2.2 eV too low. Three more were stopped unfinished.", "properties": {"electron barrier": {"bar": "missed, with an error in a change of substrate of 0.63 eV, against a bar of 0.40 and 1.31 for predicting no change", "least_change_taken_as_resolved": "0.65 eV"}, "hole barrier": {"bar": "missed, with an error in a change of substrate of 0.80 eV, against a bar of 0.40 and 1.71 for predicting no change", "least_change_taken_as_resolved": "0.8 eV"}}, "failed": {"a barrier's change between two metals on one substrate": "an error of 0.44 eV, against a bar of 0.40 and 0.38 for predicting no change", "work of separation": "an error in a change of 1.04 J/m², against a bar of 0.45 and 0.54 for predicting no change"}}, "known_limit": "Against measurements of liquid metals on crystals with a gap, this method's works of separation did worse than predicting no change. They are those of ideal, clean faces, and can be many times the measured ones, above all on diamond, SiC and nitrides. Our DFT code often warns that a k-mesh, which is shifted off Γ, lacks the crystal's symmetry. For 107 bulk crystals with that warning, the HSE06 gaps were within 0.1 eV of VASP's. Its effect on the slabs is untested.", "no_result": "In the learned potential PET-MAD the two crystals' atoms mix at once, so the search found no abrupt interface.", "run_times": ["r²SCAN+rVV10 potentials and edges of a bulk crystal in our DFT code (12 atoms): 20 s on 16 vCPUs (AMD EPYC).", "HSE06 band edges of a bulk crystal in our DFT code (12 atoms): 13 s on 16 vCPUs (AMD EPYC)."]}